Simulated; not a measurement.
{"formula": "SrLa3Rh4O12", "space_group": "Pm", "property": "magnetic ground state among collinear orders", "method": {"name": "r²SCAN", "program": "dft", "known_error": "On oxides and halides that come out as metals without a U in our tests, it told rightly whether a magnet has a net moment or is an antiferromagnet in 25 of 44, and gave moments to 32 of 38 that have no magnetic order. Its competing phases and elements may have used any of our builds. Put on one zero, their energies agreed within 0.13 meV per atom in nine of ten, but about one magnetic run in fifty ended in another state."}, "notes": ["The moments are spins alone, and a site's is that within a sphere whose radius is about 0.4 of its atom's shortest bond.", "A label such as Rh1 counts that element's sites, in the structure's order.", "Without a U, r²SCAN can turn an insulating oxide or halide with moments into a metal.", "r²SCAN can give a metal moments that are too large, or that the real one lacks, and can choose the wrong order."], "caution": "Some of these results are doubtful; see the notes after them.", "structure": {"cell": {"a": 5.529, "b": 7.868, "c": 5.715, "beta": 90}, "sites": [["Sr", "1a", 0.002, 0, -0.0019], ["La", "1a", 0.4745, 0, 0.4967], ["La", "1b", 0.502, 0.5, 0.6037], ["La", "1b", 0.9769, 0.5, 0.1054], ["Rh", "2c", 0.4887, 0.2486, 0.0513], ["Rh", "2c", 0.9902, 0.2484, 0.5531], ["O", "1a", 0.5731, 0, 0.0831], ["O", "1a", 0.8961, 0, 0.5712], ["O", "1b", 0.0776, 0.5, 0.5284], ["O", "1b", 0.4008, 0.5, 0.0269], ["O", "2c", 0.1899, 0.2085, 0.256], ["O", "2c", 0.2971, 0.2097, 0.7483], ["O", "2c", 0.691, 0.2979, 0.3467], ["O", "2c", 0.7853, 0.3001, 0.8451]], "relaxed_in": "r²SCAN", "starting_structure": "a guess, made by putting other elements into another crystal's structure, and relaxing or resizing it with learned potentials"}, "values": {"magnetic_order": "ferromagnetic", "kind_of_order_is_decided_in_this_method": false, "net_moment_μB_per_formula_unit": 0.94, "magnetisation_T": 0.044, "site_moments_μB": {"Rh1": 0.14, "Rh2": 0.12, "O1": 0.06, "O2": 0.04, "O5": 0.03}, "spin_polarisation_at_fermi_level_percent": -75, "list_of_orders": [{"order": "parallel spins", "energy_meV_per_magnetic_atom": 0}, {"order": "no moments", "energy_meV_per_magnetic_atom": 3.5}]}, "ground_state": {"method": "r²SCAN", "program": "dft", "energy_above_hull_meV_per_atom": 0}, "notes_on_the_results": {"notes": ["By their coarse meshes of k-points, the list's energies can be several meV off.", "The polarisation is averaged over about 0.1 eV, and is negative since it favours the minority spin.", "The magnetic order is undecided, since the lowest states are too close to rank with confidence. One of them has no moments, and the values are for another. The pairs that O bridges at over 140° are Rh–O–Rh at 3.91 Å (150 to 151°) and 3.97 Å (150 to 152°).", "No state is clearly lower than this one, of those found from seven collinear starts. The list's distances and energies, per Rh, are from rougher runs with fewer k-points, on the structure relaxed from parallel spins. With the two compared states relaxed and with the full k-points, the best other state lies 3.1 meV per Rh higher. One rougher run, whose opposed spins are slight within the atomic spheres, ended 2.1 meV per Rh above parallel spins, and isn't counted among the other states.", "The ground state's Fermi level lies about 0.3 eV below a gap of about 0.6 eV, with 1 hole between them for every 20 atoms. The majority spin has a gap of 0.86 eV, with the Fermi level within 0.05 eV of its lower edge."]}}